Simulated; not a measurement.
{"material": "Pmmn Cu₃Al(100) on Pnma GdGaO₃(110)", "family": "metals on semiconductors and insulators", "design": {"substrate": "GdGaO3", "film": "Cu3Al", "fit": 1}, "method": "One abrupt interface between two stoichiometric slabs in vacuum, at 0 K, with the film strained to the substrate. Indices are on the axes of each space group's standard setting. Each crystal was relaxed beforehand in r²SCAN+rVV10 in VASP. The learned potential PET-MAD ranked its faces and endings, and with D3 chose the arrangement, and but for magnetic metals and some other magnets set the film's thinning and inner displacements and each slab's far face, which DFT holds as they are. r²SCAN+rVV10 in our DFT code (PAW, 480 eV, dipole correction) relaxed up to 6 Å on each side of the interface, and the same atoms of each slab alone, for up to three pairs of endings. The values are those of the pair with the highest work of separation less the cost of its two cuts, which is the potential's less what the bare slabs gain in DFT. Band edges are those of the unstrained bulk crystals in HSE06, plus any spin–orbit shift from r²SCAN in VASP, lined up by the atoms' potentials in each slab's middle, and followed to the interface along any field there.", "check_against_measurements": {"summary": "The barriers were compared with published measurements on 249 pairs, whatever face was measured and with a pair's two barriers related by its measured gap, and were 0.45 eV off for electrons and 0.53 for holes (root mean square), with the largest misses on wide gaps. Their differences between two substrates under one metal beat predicting none, though for electrons only narrowly without the gaps of over 5 eV, but those between two metals on one substrate didn't: they were 0.44 eV off against 0.38, though 70% of those measured at 0.2 eV or more had the right sign. The works were compared with those of 62 pairs, mostly from liquid drops on ceramics or glass and then raised by 28% (the median by which the solid metals' calculated surface energies exceed their liquids' measured surface tensions), and were 0.76 J/m² too high on average, most of all on nitrides, SiC and diamond, and their differences were worse than predicting none (1.04 against 0.54 J/m²). The dipole is unchecked. Where two metals' barriers were calculated to differ by 0.65 eV or more, the measured difference was typically a third of that, so a ranking of metals is the calculation's, and may not hold in real contacts. The 25 electron barriers that were calculated at 0.6 eV or less, with 1.5 eV or more for holes, were 0.5 eV too low on average. About a fifth of the library was added after this comparison: most of its magnets, ordered alloys and semimetals, every crystal of over 24 atoms, and those with Pr, Nd or a noble gas. Eleven electron barriers with those metals, seven of them Cr's, were then 0.77 eV off, or 0.43 without Cr on BN, which was 2.2 eV too low. Three more were stopped unfinished.", "properties": {"electron barrier": {"bar": "missed, with an error in a change of substrate of 0.63 eV, against a bar of 0.40 and 1.31 for predicting no change", "least_change_taken_as_resolved": "0.65 eV"}, "hole barrier": {"bar": "missed, with an error in a change of substrate of 0.80 eV, against a bar of 0.40 and 1.71 for predicting no change", "least_change_taken_as_resolved": "0.8 eV"}}, "failed": {"a barrier's change between two metals on one substrate": "an error of 0.44 eV, against a bar of 0.40 and 0.38 for predicting no change", "work of separation": "an error in a change of 1.04 J/m², against a bar of 0.45 and 0.54 for predicting no change"}}, "known_limit": "Against measurements of liquid metals on crystals with a gap, this method's works of separation did worse than predicting no change. They are those of ideal, clean faces, and can be many times the measured ones, above all on diamond, SiC and nitrides. Where our DFT code holds a lanthanide's 4f shell in the core, it uses pslibrary's PAW files with an added f projector. That projector was set by agreement with VASP, so a repeat in VASP isn't wholly independent.", "warnings": ["The 4f electrons of Gd are held in the core, as for a trivalent atom, by pslibrary's PAW files with an added f projector that was set by agreement with VASP.", "Nothing tests how far the two crystals would react in time, or whether this interface could be grown. Other faces, endings or oxygen contents can give very different values."], "caution": "Some of these results are doubtful; see the notes after them.", "substrate": {"formula": "GdGaO3", "space_group": "Pnma", "lattice_lengths_A": [5.528, 7.578, 5.285], "face": "(110)", "cells_in_the_ending": 1, "outer_planes_before_relaxing": "O₂, GdO at 0.5 Å, Ga₂ at 1.3 Å, GdO at 2.0 Å (the cut goes through a plane of GdO₄, and leaves it partly filled, with O₂)", "on_the_relaxed_bare_face": "each element's outermost atom lies at a depth of 0.0 Å for O, 0.4 Å for Gd and 1.2 Å for Ga", "hse06_gap_eV": 5.82, "r2scan_rvv10_gap_without_spin_orbit_coupling_eV": 4.77, "spin_orbit_coupling_included": true, "bare_ionisation_energy_eV": 7.89, "bare_electron_affinity_eV": 2.07}, "film": {"formula": "Cu3Al", "space_group": "Pmmn", "lattice_lengths_A": [4.175, 5.096, 4.498], "face": "(100)", "cells_in_the_ending": 1, "outer_planes_before_relaxing": "Cu₃Al, Cu₃Al at 2.1 Å", "on_the_relaxed_bare_face": "each element's outermost atom lies at a depth of 0.0 Å for Al and 0.1 Å for Cu", "note": "The lattice lengths are the unstrained crystal's, and the bare levels the strained film's.", "bare_work_function_eV": 4.88}, "fit": "2 cells of Cu₃Al(100) on 1 of GdGaO₃(110), with [010] along [001], in 49.6 Å² and 138 atoms; the film is strained by +4.3% and +3.7% in the plane and −2.1% along its normal", "values": {"electron_barrier_eV": 2.13, "hole_barrier_eV": 3.69, "work_of_separation_J_per_m2": 1.66, "shortest_distance_across_A": 1.79, "interface_dipole_eV": 0.68}, "standard_errors": {}, "definitions": {"electron_barrier_eV": "The substrate's conduction edge less the Fermi level.", "hole_barrier_eV": "The Fermi level less the substrate's valence edge.", "work_of_separation_J_per_m2": "The energy to part the interface into two relaxed slabs, with the film still strained.", "shortest_distance_across_A": "The shortest distance between an atom of the substrate and one of the film.", "interface_dipole_eV": "How far joining raises the film's levels against the substrate's, from where a common vacuum level puts them."}, "search": ["the learned potential PET-MAD, with D3's dispersion, relaxed 64 placings of 2 pairs of endings, and has a work of separation of 1.84 J/m² for this one", "GdGaO₃ ends, before relaxing and in one cell of its face, in O₂, GdO at 0.5 Å, Ga₂ at 1.3 Å, GdO at 2.0 Å (the cut goes through a plane of GdO₄, and leaves it partly filled, with O₂)", "Cu₃Al ends, before relaxing and in one cell of its face, in Cu₃Al, Cu₃Al at 2.1 Å", "the potential has no spin, and was given Y in place of Gd"], "other_endings": ["in the same DFT with GdGaO₃ ending in GdO, O at 0.4 Å, O at 0.7 Å, Ga₂ at 1.4 Å (the cut goes through a plane of Gd₂O₄, and leaves it partly filled, with GdO₂), which ranks 0.15 J/m² behind: electron barrier 1.97 eV, hole barrier 3.85 eV, dipole +2.05 eV and work of separation 1.56 J/m², with a bare ionisation energy of 6.68 eV for GdGaO₃ and Al–O nearest across (its joined cell's furthest atom, of O, moved 1.37 Å; less sure, for a rearranged joined cell)"], "bonding": "shortest distance across 1.79 Å (Al–O, the film's atom first); contacts within 1.17 times their covalent radii and 0.7 Å of both atoms' shortest: Al–O 4.0 per nm² at 1.79–1.80 Å, Cu–O 4.0 per nm² at 1.98–2.04 Å, Cu–Ga 4.0 per nm² at 2.45–2.65 Å, Cu–Gd 2.0 per nm² at 2.69 Å", "structure": {"cell_A": [[5.285, 0.0, 0.0], [0.0, 9.381, 0.0], [0.0, 0.0, 46.08]], "symbols": "O O Gd O Ga Ga O Gd O O O O Gd O Ga Ga O Gd O O O O Gd O Ga Ga O Gd O O O O Gd O Ga Ga O Gd O O O O Gd O Ga Ga O Gd O O O O Gd O Ga Ga O Gd O O O O Gd O Ga Ga O Gd O O O O Gd O Ga Ga O Gd O O O O Gd O Ga Ga O Gd O O Cu Cu Cu Al Cu Cu Cu Al Cu Cu Cu Al Cu Cu Cu Al Cu Cu Cu Al Cu Cu Cu Al Cu Cu Cu Al Cu Cu Cu Al Cu Cu Cu Al Cu Cu Cu Al Cu Cu Cu Al Cu Cu Cu Al", "substrate_atoms": 90, "positions_from_the_learned_potential_A": [[2.1, 7.2, 7.04], [4.51, 8.83, 7.45], [0.09, 6.83, 7.52], [4.22, 4.75, 7.58], [0.12, 3.78, 8.52], [2.88, 8.29, 8.24], [1.42, 2.53, 8.72], [0.03, 0.68, 9.08], [0.81, 5.4, 9.25], [3.77, 7.03, 9.45], [1.09, 8.1, 9.46], [3.12, 0.43, 9.5], [2.94, 5.0, 9.52], [4.21, 2.98, 9.81], [2.56, 2.05, 10.41], [0.09, 6.75, 10.53], [0.99, 1.09, 11.14], [2.56, 8.49, 11.31], [2.06, 3.7, 11.34], [4.28, 5.37, 11.55], [1.61, 6.45, 11.7], [4.73, 8.14, 11.77], [5.18, 3.31, 11.9], [3.65, 1.38, 12.04], [0.0, 0.39, 12.69], [2.64, 5.08, 12.69], [1.6, 8.81, 13.35], [0.09, 6.82, 13.52], [0.53, 2.02, 13.67], [3.69, 3.79, 13.8], [1.05, 4.75, 13.81], [3.17, 6.52, 13.94], [2.73, 1.72, 14.09], [4.24, 9.11, 14.26], [2.64, 8.15, 14.92], [0.0, 3.46, 14.92], [1.05, 7.18, 15.58], [2.55, 5.19, 15.76], [2.12, 0.39, 15.9], [4.24, 2.16, 16.03], [1.6, 3.12, 16.05], [4.76, 4.89, 16.17], [5.2, 0.09, 16.32], [3.69, 7.48, 16.49], [0.0, 6.52, 17.15], [2.64, 1.83, 17.15], [1.6, 5.55, 17.82], [0.09, 3.56, 17.99], [0.53, 8.14, 18.14], [3.69, 0.53, 18.26], [1.05, 1.49, 18.28], [3.17, 3.26, 18.41], [2.73, 7.84, 18.55], [4.24, 5.86, 18.73], [2.64, 4.89, 19.39], [0.0, 0.2, 19.39], [1.05, 3.92, 20.05], [2.55, 1.93, 20.22], [2.12, 6.52, 20.37], [4.24, 8.28, 20.5], [1.6, 9.24, 20.51], [4.76, 1.63, 20.64], [5.2, 6.21, 20.79], [3.69, 4.23, 20.96], [0.02, 3.27, 21.6], [2.64, 7.95, 21.63], [1.66, 2.33, 22.23], [0.07, 0.35, 22.44], [0.56, 4.93, 22.57], [3.65, 6.58, 22.68], [0.96, 7.66, 22.85], [3.2, 9.32, 22.91], [2.72, 4.53, 22.93], [4.3, 2.55, 23.19], [2.68, 1.61, 23.83], [5.17, 6.3, 23.81], [1.06, 0.78, 24.44], [2.27, 8.2, 24.76], [2.11, 3.25, 24.74], [4.24, 4.88, 24.9], [1.52, 6.05, 25.03], [4.35, 7.62, 25.33], [5.26, 2.68, 25.24], [3.74, 1.0, 25.47], [4.62, 9.19, 26.62], [2.5, 4.65, 25.9], [1.19, 8.28, 26.76], [5.22, 6.15, 26.74], [0.92, 4.07, 26.96], [3.41, 5.07, 27.43], [1.25, 0.62, 38.97], [2.58, 2.96, 38.96], [5.2, 2.96, 38.96], [3.89, 0.61, 39.04], [3.9, 3.78, 36.94], [2.58, 1.43, 36.95], [5.21, 1.43, 36.95], [1.25, 3.77, 36.97], [1.25, 0.63, 34.93], [2.57, 2.96, 34.93], [5.22, 2.96, 34.93], [3.89, 0.63, 34.93], [3.88, 3.74, 32.9], [2.55, 1.44, 32.9], [5.21, 1.43, 32.88], [1.23, 3.74, 32.9], [1.23, 0.63, 30.78], [2.59, 2.91, 30.84], [5.21, 2.94, 30.78], [3.85, 0.67, 30.91], [3.84, 3.72, 28.88], [2.62, 1.42, 28.83], [5.2, 1.37, 28.74], [1.2, 3.62, 28.69], [1.25, 5.31, 38.97], [2.58, 7.65, 38.96], [5.2, 7.65, 38.96], [3.89, 5.3, 39.04], [3.9, 8.47, 36.94], [2.58, 6.12, 36.95], [5.21, 6.12, 36.95], [1.25, 8.46, 36.97], [1.25, 5.32, 34.93], [2.57, 7.65, 34.93], [5.22, 7.65, 34.93], [3.89, 5.32, 34.93], [3.84, 8.48, 32.96], [2.62, 6.13, 32.9], [0.01, 6.14, 32.87], [1.29, 8.49, 32.92], [1.47, 5.11, 30.87], [2.51, 7.66, 30.82], [5.14, 7.92, 31.03], [4.0, 5.28, 30.94], [4.02, 8.53, 28.88], [2.8, 6.24, 28.92], [0.29, 6.42, 29.38], [1.46, 8.53, 28.53]], "relaxed_positions_A": [[2.1, 7.2, 7.04], [4.51, 8.83, 7.45], [0.09, 6.83, 7.52], [4.22, 4.75, 7.58], [0.12, 3.78, 8.52], [2.88, 8.29, 8.24], [1.42, 2.53, 8.72], [0.03, 0.68, 9.08], [0.81, 5.4, 9.25], [3.77, 7.03, 9.45], [1.09, 8.1, 9.46], [3.12, 0.43, 9.5], [2.94, 5.0, 9.52], [4.21, 2.98, 9.81], [2.56, 2.05, 10.41], [0.09, 6.75, 10.53], [0.99, 1.09, 11.14], [2.56, 8.49, 11.31], [2.06, 3.7, 11.34], [4.28, 5.37, 11.55], [1.61, 6.45, 11.7], [4.73, 8.14, 11.77], [5.18, 3.31, 11.9], [3.65, 1.38, 12.04], [0.0, 0.39, 12.69], [2.64, 5.08, 12.69], [1.6, 8.81, 13.35], [0.09, 6.82, 13.52], [0.53, 2.02, 13.67], [3.69, 3.79, 13.8], [1.05, 4.75, 13.81], [3.17, 6.52, 13.94], [2.73, 1.72, 14.09], [4.24, 9.11, 14.26], [2.64, 8.15, 14.92], [0.0, 3.46, 14.92], [1.05, 7.18, 15.58], [2.55, 5.19, 15.76], [2.12, 0.39, 15.9], [4.24, 2.16, 16.03], [1.6, 3.12, 16.05], [4.76, 4.89, 16.17], [5.2, 0.09, 16.32], [3.69, 7.48, 16.49], [0.0, 6.52, 17.15], [2.64, 1.83, 17.15], [1.6, 5.55, 17.82], [0.09, 3.56, 17.99], [0.53, 8.14, 18.14], [3.69, 0.53, 18.26], [1.05, 1.49, 18.28], [3.17, 3.26, 18.41], [2.73, 7.84, 18.55], [4.24, 5.86, 18.73], [2.64, 4.89, 19.39], [0.0, 0.2, 19.39], [1.05, 3.92, 20.05], [2.55, 1.93, 20.22], [2.12, 6.52, 20.37], [4.24, 8.28, 20.5], [1.6, 9.24, 20.51], [4.76, 1.63, 20.64], [5.2, 6.21, 20.79], [3.69, 4.23, 20.96], [0.01, 3.26, 21.62], [2.64, 7.95, 21.64], [1.63, 2.34, 22.26], [0.07, 0.33, 22.47], [0.52, 4.9, 22.6], [3.66, 6.62, 22.69], [0.99, 7.63, 22.83], [3.16, 9.36, 22.88], [2.72, 4.55, 22.97], [4.28, 2.55, 23.2], [2.67, 1.61, 23.84], [5.18, 6.31, 23.84], [1.07, 0.77, 24.49], [2.33, 8.2, 24.78], [2.13, 3.22, 24.79], [4.25, 4.88, 24.92], [1.57, 6.01, 25.02], [4.48, 7.62, 25.26], [5.24, 2.68, 25.29], [3.74, 0.93, 25.45], [4.71, 9.2, 26.64], [2.53, 4.63, 25.94], [1.25, 8.28, 26.82], [5.26, 6.16, 26.78], [0.95, 4.09, 27.0], [3.44, 5.06, 27.47], [1.23, 0.63, 39.0], [2.55, 2.97, 39.0], [5.18, 2.97, 38.99], [3.87, 0.62, 39.08], [3.87, 3.79, 36.98], [2.56, 1.44, 36.99], [5.19, 1.44, 36.99], [1.23, 3.78, 37.0], [1.23, 0.63, 34.97], [2.55, 2.97, 34.97], [5.2, 2.97, 34.97], [3.87, 0.64, 34.97], [3.85, 3.71, 32.93], [2.52, 1.43, 32.93], [5.17, 1.42, 32.91], [1.2, 3.73, 32.94], [1.19, 0.6, 30.81], [2.54, 2.87, 30.88], [5.18, 2.91, 30.84], [3.8, 0.65, 30.92], [3.82, 3.68, 28.92], [2.63, 1.42, 28.84], [5.19, 1.35, 28.75], [1.16, 3.54, 28.7], [1.23, 5.32, 39.0], [2.55, 7.66, 39.0], [5.18, 7.66, 38.99], [3.87, 5.31, 39.08], [3.87, 8.48, 36.98], [2.56, 6.13, 36.99], [5.19, 6.13, 36.99], [1.23, 8.47, 37.0], [1.23, 5.32, 34.97], [2.55, 7.66, 34.97], [5.2, 7.66, 34.97], [3.87, 5.33, 34.97], [3.79, 8.46, 33.0], [2.6, 6.1, 32.93], [-0.0, 6.14, 32.91], [1.25, 8.49, 32.96], [1.47, 5.06, 30.88], [2.45, 7.63, 30.86], [5.08, 7.9, 31.09], [4.02, 5.26, 30.98], [4.06, 8.5, 28.9], [2.87, 6.23, 28.97], [0.35, 6.46, 29.44], [1.52, 8.55, 28.57]], "largest_force_eV_per_A": 0.032}, "notes_on_the_results": {"warnings": ["GdGaO₃'s bare levels, and so the dipole, are those of its partly filled plane, and may be far from a real surface's. So may the line-up, where the crystals hardly bond."]}, "run_times": ["structure search with the learned potential PET-MAD and D3 (138 atoms): 625 s on 16 vCPUs (AMD EPYC).", "r²SCAN+rVV10 potentials and edges of a bulk crystal in our DFT code (20 atoms): 6 s on 16 vCPUs (AMD EPYC).", "HSE06 band edges of a bulk crystal in our DFT code (20 atoms): 21 s on 60 vCPUs (AMD EPYC).", "r²SCAN+rVV10 relaxation of a slab in our DFT code, 4 runs (90 to 138 atoms): 289 to 3,050 s each on 16 vCPUs (AMD EPYC, Intel Xeon).", "r²SCAN+rVV10 single point of a slab in our DFT code, 4 runs (90 to 138 atoms): 207 to 2,134 s each on 16 vCPUs (AMD EPYC).", "r²SCAN+rVV10 relaxation of a slab in our DFT code (48 atoms): 61 s on 16 vCPUs (AMD EPYC).", "r²SCAN+rVV10 single point of a slab in our DFT code (48 atoms): 65 s on 16 vCPUs (AMD EPYC)."]}